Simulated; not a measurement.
{"formula": "La3Ir2CuIn3", "space_group": "P-62m", "property": "Bader charges", "method": {"name": "r²SCAN, with Bader's analysis of the density", "program": "our DFT code", "known_error": "In our tests on over 100 crystals, our DFT code's and VASP's mean charges of an element differed by 0.01 e in the median, and by about 0.3 e at most, in perchlorates, where our DFT code's match a calculation with all the electrons."}, "notes": ["A Bader charge is not an oxidation state: in a salt it's usually smaller, and in an alloy it also counts how the atoms share the space.", "Our own script averages the atoms' charges, and gives any maximum of the density on a bond between two like atoms of a non-metal or metalloid to those atoms.", "Electrons between the atoms, as in an electride, count as an atom's unless the density has a maximum there.", "The values leave out spin–orbit coupling."], "structure": {"cell": {"a": 7.585, "c": 4.178}, "sites": [["La", "3f", 0.4205, 0, 0], ["Ir", "2d", "1/3", "2/3", 0.5], ["Cu", "1a", 0, 0, 0], ["In", "3g", 0.7588, 0, 0.5]], "relaxed_in": "r²SCAN", "starting_structure": "a guess, made by putting other elements into another crystal's structure, and relaxing or resizing it with learned potentials"}, "values": {"mean_charges_e": {"La": 1.43, "Ir": -1.63, "Cu": -0.7, "In": -0.11}, "mean_basin_volumes_Å3": {"La": 21.6, "Ir": 27.8, "Cu": 18.4, "In": 23.1}}, "ground_state": {"method": "r²SCAN", "program": "our DFT code", "energy_above_hull_meV_per_atom": 0, "magnetic_order": "none"}, "run_times": {"this_property": ["Our DFT code, r²SCAN single point with Bader charges (9 atoms, 588 k-points): 38 s on 4 vCPUs (AMD EPYC)."]}}